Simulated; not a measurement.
{"property": "segregation of a dopant, solute or vacancy to a planar fault", "host": "Ru", "host_structure": "hcp", "fault": "coherent twin boundary on (1 0 -1 2)", "guest": "Mn on a site of Ru", "series": ["Guests on sites of Ru at the coherent twin boundary on (1 0 -1 2) in hcp Ru"], "definition": "A segregation energy is that of the cell with the guest at a site, less that with it at the reference, 8.2 Å from the fault's middle. A negative one means that the fault binds the guest. The crystal is mirrored across the boundary.", "method": "r²SCAN, with plane waves and PAW, in a fixed periodic cell of 264 sites, in which the faults lie 17 Å apart and the guest 10.3 Å from its images. The learned potential PET-MAD, which knows no charge, relaxed 15 starts, with the guest or its neighbours pushed off each site. r²SCAN relaxed every atom, from each ideal site, keeping each start's symmetry. The plane waves faded out smoothly about a cutoff of 480 eV, with Gaussian smearing of 0.2 eV, and energies are taken to zero width. It was relaxed on 3×3×1 k-points, and its energy is on 6×6×2. The DFT code's search for lower electronic states ran on each final structure, on the coarser mesh, and included magnetic ones. PBEsol and RPBE repeated the main sites as single points on r²SCAN's structures, at 360 and 360 eV. The structures were scaled by 0.996 for PBEsol and 1.011 for RPBE, which brings the pure host to that functional's own volume. There is no spin–orbit coupling, and no vibration or temperature. Neighbours are listed out to 3.22 Å, or to 1.22 times the nearest one's distance if that is more.", "known_errors": "These segregation energies haven't been checked against measurements. Wider or longer cells, or denser k-meshes, moved the energies of ten substitutional solutes in nonmagnetic elemental metals by 0.005 eV (5%) on average, and at most by 0.02. Larger cells weren't tried in compounds. A search with three times the starts and no symmetry changed one of 13 cases drawn at random, none of them an interstitial, by over 0.01 eV. That was Ni in TiN, by 0.06, which can leave its site in several directions. A metal's expansion is an estimate, corrected by the finer mesh's stress and a guessed stiffness, and can differ by 0.05 Å from its relaxed structure's.", "doubts": ["Some of these results are doubtful; see the notes after them."], "segregation_energy_on_the_tighter_site_in_the_fault's_middle_plane_eV": {"r2SCAN": -0.354, "PBEsol": -0.509, "RPBE": -0.391}, "agreement": "The methods agree on the sign. They span 0.155, or 37% of their mean size.", "sites": [{"height_ang": 0.0, "segregation_energy_eV": {"r2SCAN": -0.354, "PBEsol": -0.509, "RPBE": -0.391}, "r2SCAN": {"without_the_guest": {"neighbours_ang": "4 Ru at 2.530, 1 Ru at 2.589, 4 Ru at 2.641, 2 Ru at 2.704", "bader_charge_e": -0.01}, "neighbours_ang": "4 Ru at 2.505, 1 Ru at 2.591, 4 Ru at 2.613, 2 Ru at 2.747", "move_off_the_site_ang": 0.02, "bader_charge_e": 0.64, "moment_muB": 2.8, "segregation_on_the_coarser_mesh_eV": -0.36}}, {"height_ang": 0.0, "segregation_energy_eV": {"r2SCAN": -0.142, "PBEsol": 0.119, "RPBE": -0.021}, "r2SCAN": {"without_the_guest": {"neighbours_ang": "1 Ru at 2.589, 4 Ru at 2.669, 2 Ru at 2.704, 4 Ru at 2.928, 2 Ru at 2.934", "bader_charge_e": 0.01}, "neighbours_ang": "1 Ru at 2.564, 2 Ru at 2.693, 4 Ru at 2.723, 4 Ru at 2.920, 2 Ru at 2.961", "move_off_the_site_ang": 0.02, "bader_charge_e": 0.75, "moment_muB": 3.49, "segregation_on_the_coarser_mesh_eV": -0.141}}, {"height_ang": -1.31, "segregation_energy_eV": {"r2SCAN": -0.156}, "r2SCAN": {"without_the_guest": {"neighbours_ang": "1 Ru at 2.619, 2 Ru at 2.641, 2 Ru at 2.647, 2 Ru at 2.669, 2 Ru at 2.704, 2 Ru at 2.715, 1 Ru at 2.802", "bader_charge_e": -0.01}, "neighbours_ang": "2 Ru at 2.610, 3 Ru at 2.648, 2 Ru at 2.682, 2 Ru at 2.722, 2 Ru at 2.729, 1 Ru at 2.874", "move_off_the_site_ang": 0.05, "bader_charge_e": 0.7, "moment_muB": 3.22, "segregation_on_the_coarser_mesh_eV": -0.165}}, {"height_ang": -7.66, "segregation_energy_eV": {"r2SCAN": 0.021}, "r2SCAN": {"without_the_guest": {"neighbours_ang": "3 Ru at 2.635, 2 Ru at 2.644, 1 Ru at 2.652, 4 Ru at 2.704, 2 Ru at 2.709", "bader_charge_e": 0.0}, "neighbours_ang": "3 Ru at 2.639, 2 Ru at 2.649, 1 Ru at 2.656, 6 Ru at 2.708", "move_off_the_site_ang": 0.0, "bader_charge_e": 0.7, "moment_muB": 3.11, "segregation_on_the_coarser_mesh_eV": 0.018}}, {"height_ang": -8.18, "role": "the reference", "stands_at_eV": 0.0, "r2SCAN": {"without_the_guest": {"neighbours_ang": "4 Ru at 2.637, 2 Ru at 2.654, 2 Ru at 2.697, 2 Ru at 2.704, 2 Ru at 2.709", "bader_charge_e": 0.0}, "neighbours_ang": "4 Ru at 2.643, 2 Ru at 2.659, 2 Ru at 2.701, 4 Ru at 2.710", "move_off_the_site_ang": 0.0, "bader_charge_e": 0.7, "moment_muB": 3.12}}], "relaxation_volume_at_the_reference_from_the_cell's_pressure_r2SCAN_ang3": -0.3, "clean_fault_r2SCAN": {"energy_mJ_per_m2": 981, "expansion_along_the_normal_ang": 0.09, "volume_for_each_site_ang3": 13.57}, "perfect_crystal_r2SCAN": {"space_group": "P6_3/mmc (194)", "unstrained_cell_to_which_the_indices_refer": {"a_ang": 2.704, "b_ang": 2.704, "c_ang": 4.263, "alpha": 90.0, "beta": 90.0, "gamma": 120.0}, "bulk_modulus_at_fixed_shape_and_sites_GPa": 338}, "structures_r2SCAN": {"about": "The atoms are those nearest the guest, in Å from it, with z along the fault's normal.", "cell_ang": [[8.113, -6.333, 0.0], [8.113, 6.333, 0.0], [0.0, 0.0, 34.85]], "at_a_height_of_0.0_ang": ["Mn 0.000 0.000 0.000", "Ru -1.339 -0.896 -1.918", "Ru -1.339 -0.896 1.918", "Ru 1.339 -0.896 -1.918", "Ru 1.339 -0.896 1.918", "Ru 0.000 -2.591 0.000", "Ru -1.348 1.814 -1.311", "Ru -1.348 1.814 1.311", "Ru 1.348 1.814 -1.311", "Ru 1.348 1.814 1.311", "Ru 2.747 -0.023 0.000", "Ru -2.747 -0.023 0.000", "Ru 0.000 0.850 -3.431", "Ru 0.000 0.850 3.431", "Ru 0.000 3.709 0.000", "Ru 2.696 -2.607 0.000", "Ru -2.696 -2.607 0.000", "Ru 0.000 -2.892 -2.902", "Ru 0.000 -2.892 2.902", "Ru -2.702 0.850 -3.442", "Ru -2.702 0.850 3.442", "Ru 2.702 0.850 -3.442", "Ru 2.702 0.850 3.442", "Ru 0.000 3.432 -2.912", "Ru 0.000 3.432 2.912", "Ru -2.704 3.717 0.000", "Ru 2.704 3.717 0.000", "Ru 4.062 -0.910 -1.955", "Ru 4.062 -0.910 1.955", "Ru -4.062 -0.910 -1.955"], "at_the_reference": ["Mn 0.000 0.000 0.000", "Ru -1.348 0.862 2.102", "Ru 0.000 2.589 0.528", "Ru 1.348 0.862 2.102", "Ru 0.000 -0.289 -2.629", "Ru 1.349 -2.023 -1.076", "Ru -1.349 -2.023 -1.076", "Ru 1.351 -1.744 1.558", "Ru -1.351 -1.744 1.558", "Ru 2.709 0.003 -0.003", "Ru -2.709 0.003 -0.003", "Ru -1.356 1.729 -1.587", "Ru 1.356 1.729 -1.587", "Ru 0.000 -0.872 3.642", "Ru -2.701 2.581 0.516", "Ru 2.701 2.581 0.516", "Ru 2.701 -0.278 -2.620", "Ru -2.701 -0.278 -2.620", "Ru 0.000 -3.745 0.519", "Ru 0.000 2.865 3.147", "Ru 0.000 -2.866 -3.158", "Ru 2.704 -0.870 3.647", "Ru -2.704 -0.870 3.647", "Ru -1.352 4.315 -1.067", "Ru 1.352 4.315 -1.067", "Ru -4.058 0.854 2.098", "Ru 4.058 0.854 2.098", "Ru 2.705 -3.748 0.518", "Ru -2.705 -3.748 0.518", "Ru 4.056 -2.021 -1.068"]}, "notes_on_the_results": {"doubts": ["In PBEsol the largest moments at the main sites are 1.51, 1.03 and 2.54 μB, unlike r²SCAN's, so its energies are of another magnetic state.", "In RPBE the largest moments at the main sites are 2.4, 1.96 and 3.02 μB, unlike r²SCAN's, so its energies are of another magnetic state.", "r²SCAN gave the host's atoms moments of up to 0.21 μB, though it isn't a magnet. It tends to overstate metals' magnetism."]}, "run_times": ["r²SCAN relaxation of the perfect crystal, in the DFT code (2 atoms): 19 s on 8 vCPUs (AMD EPYC).", "a search of a boundary's structures on the learned potential PET-MAD (44 atoms): 78 s on 16 vCPUs (AMD EPYC).", "r²SCAN relaxation of a fault, with single points of it and of the perfect crystal, in the DFT code (44 atoms): 1,285 s on 16 vCPUs (AMD EPYC).", "a search of a guest's sites and forms on the learned potential PET-MAD (264 atoms): 137 s on 16 vCPUs (AMD EPYC).", "r²SCAN runs of the wide cell without a guest, in the DFT code, 2 runs (264 atoms): 281 to 813 s each on 16 vCPUs (AMD EPYC).", "r²SCAN relaxation and single point of a guest at one site, in the DFT code, 5 runs (264 atoms): 153 to 217 s each on one H200.", "PBEsol search for the perfect crystal's volume, in the DFT code (2 atoms): 7 s on 8 vCPUs (AMD EPYC).", "PBEsol single points on r²SCAN's structures, in the DFT code (264 atoms): 97 s on one H200.", "PBEsol single points on r²SCAN's structures, in the DFT code, 2 runs (264 atoms): 2,732 to 2,981 s each on 32 vCPUs (AMD EPYC).", "RPBE search for the perfect crystal's volume, in the DFT code (2 atoms): 9 s on 8 vCPUs (AMD EPYC).", "RPBE single points on r²SCAN's structures, in the DFT code (264 atoms): 102 s on one H200.", "RPBE single points on r²SCAN's structures, in the DFT code, 2 runs (264 atoms): 1,463 to 1,689 s each on 32 vCPUs (AMD EPYC)."]}